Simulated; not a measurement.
{"series": "Thermal ALD from MoCl4 and SiHCl3 and then H2", "what_changes": "the film or its face", "about": "These values are gathered from the members' own records, and the series may have further members that aren't given here. A pair of members is compared in the methods that have both. The methods disagree on it if two put it in opposite orders, each by more than any stated margin, and it's otherwise too close to tell if one is within that margin. Signs are counted likewise. A percentage is null where the mean size is within the margin. Agreement between methods doesn't show that they're right.", "quantities": [{"quantity": "the lowest temperature at which the film grows, limited or not, in K", "methods_and_checks": ["Our own mean-field simulations of thermal ALD on one face of the film, every 25 °C from 50 to 650 °C, with rate constants from plane-wave DFT: rev-vdW-DF2's structures and vibrations, and each functional's single points. Doses are 10 Pa of the precursor for 2 s and 100 Pa of each co-reactant for 10 s. optB88-vdW is close kin to rev-vdW-DF2, and RPBE has no dispersion, which can give a molecule a false barrier to landing. The model has only the film's own surface and buries free carbon only where a quantity says so, so it can miss the decomposition that ends a real window. It assumes that by-products never return, so that an uphill cycle can run, that a dose of Si or B limits itself, and that just one layer of a compound film can react in a cycle, and mixes freely. It also assumes that H and a co-reactant's own species don't crowd the precursor's, though in DFT's layers they do. Many windows rest on that, so a note gives rev-vdW-DF2's value with shared crowding where it differs. Each cycle has its own list of steps, whose choice can change a carbon-bearing precursor's growth hundreds of times, and decide whether there is any. A full layer can jam, since a step's products need their whole size in it, which can give a false lack of growth. Growth counts as the film's where it's near its composition, the precursor doesn't go on depositing with its residues, and no one foreign solid stays favoured, with over one atom a nm² of its foreign elements on the face, through all the doses (in unlimited growth, the precursor's) of the last cycle, or of most of the last ones where they swing. One usually is after some dose, so a real film may be impure. Growth doesn't count as self-limited where a longer dose of the precursor, or of a co-reactant with Al or Zn, was found to raise the deposit steeply, to several layers. All four functionals put every checked deposition from a halide, a carbonyl or RuO4 too far uphill, by about half of its enthalpy's mean size, so a lack of growth, or etching, may be false even where they agree. This model missed our pass mark against published processes (70% of each outcome right, and temperatures within 50 K, better than guessing their median and 75% in order). So did an earlier version, whose cases guided its changes. It ran at its own doses, on flat faces, and is fitted to no case, but wasn't built blind to any. Growth counted, self-limited or not, at any temperature that the paper tried, unless one foreign solid stayed favoured. The figures are rev-vdW-DF2's. Its new cases are too few for a pass. Of 6 processes that grew the metal, it grew it in 3, but all of those are just old cases with one more dose. In 6 that grew an oxide or a nitride, it grew no metal, but nothing else either. For 7 precursors, its temperatures of decomposition were a mean 219 K from the published ones (42% of the absolute temperature; +162 K with its sign), or 120 K (23%; +40 K) if their carbon can become graphite, against 85 K for guessing their median. Many of the published ones are only upper bounds, and one is disputed. On the old cases, which are no test of the changes, it grew the metal in 19 of the 24 that did (RPBE in 4, and rev-vdW-DF2 in 2 if every adsorbate crowds every other), and wrongly in 3 of the 11 that didn't. It was off by 78 K (16%; +58 K) in 18 lowest reported temperatures of growth, against 47 K for guessing, and by 267 K (50%; +255 K) in 8 of decomposition, or 126 K (24%; +37 K) with graphite, against 86 K. Temperatures outside 50 to 650 °C count as those ends, and without graphite 9 of the 15 precursors didn't decompose below 650 °C. Most of the processes that grew the metal burn the ligands of Ru, Rh or Ir, and none confirms the model's growth from a chloride, or of a silicide or an aluminide. The model also missed our pass mark on published processes for Co, Cu, Ni, Pt, W and four nitrides, with no silicide or aluminide among them. They were listed beforehand, but the model was then changed after runs on closely related cycles, and a few weren't calculated. In rev-vdW-DF2 it grew the metal in 13 of 15 that did (7 if every adsorbate crowds every other, and 4 in RPBE), though two of those were only a Cu precursor's own decomposition. The count stayed at 13 until more of nitrogen's steps were added, which made it 14, but that came after these results had been seen, so the gain is no test. It grew the metal in just 2 of 12 more that had been set aside as poorer tests. It grew a conducting nitride in 2 of 10 that did, and only from 450 °C. Of 28 that gave an oxide, another nitride or nothing, it wrongly grew the conductor in 11 (4 with that crowding), and nothing in 14. With O₂ or O₃ as the only co-reactant, all 12 processes of Co, Cu, Ni and W really gave oxides, but it gave the metal in 7. It was off by a mean 122 K (23% of the absolute temperature; +89 K with its sign) in 11 lowest reported temperatures of growth, most of all on the nitrides, against 79 K for guessing their median. In 11 temperatures of decomposition, many only bounds and none on Cu or Ni, it was off by 264 K (51%; +264 K), or 135 K (26%; +84 K) with graphite, against 66 K. Those figures count as 650 °C the 2 that didn't grow below that, and the 7 that didn't decompose (1 with graphite)."], "members": [{"member": "Mo₃Si(110)", "note": "None up to 923 K in rev-vdW-DF2 and r²SCAN+rVV10. With shared crowding, 548 K. Whether the film grows up to 400 °C in rev-vdW-DF2 is reversed if a metal atom can join or leave the film with one halogen, as at a kink. In rev-vdW-DF2 at 150 to 400 °C a dose converts or removes nearly all of the main solid in the one layer within reach, so with a deeper reach it might go on.", "optB88-vdW": 398.0, "RPBE": 398.0}, {"member": "Mo₅Si₃(110)", "note": "None up to 923 K in rev-vdW-DF2, r²SCAN+rVV10, optB88-vdW and RPBE. MoCl3 leaves as fast as its vapour pressure in the model allows at 350 °C in r²SCAN+rVV10; 375 °C in optB88-vdW. That rate is an upper bound, and the pressure can be several powers of ten off, so any etching, onset or end of growth there is unsure."}, {"member": "hexagonal MoSi₂(10-11)", "note": "None up to 923 K in rev-vdW-DF2, r²SCAN+rVV10, optB88-vdW and RPBE. In rev-vdW-DF2 at 250 to 400 °C a dose converts or removes nearly all of the main solid in the one layer within reach, so with a deeper reach it might go on. Near or below the simulated amounts of Cl*, DFT's layers rebuild the face or react, so their saturation is unsure, and a real face may go on reacting."}, {"member": "tetragonal MoSi₂(110)", "note": "With shared crowding, 623 K. MoCl3 leaves as fast as its vapour pressure in the model allows at 350 °C in rev-vdW-DF2; 350 to 425 °C in r²SCAN+rVV10. That rate is an upper bound, and the pressure can be several powers of ten off, so any etching, onset or end of growth there is unsure. In rev-vdW-DF2 at 250 to 400 °C a dose converts or removes nearly all of the main solid in the one layer within reach, so with a deeper reach it might go on.", "rev-vdW-DF2": 398.0, "r²SCAN+rVV10": 498.0, "optB88-vdW": 398.0, "RPBE": 423.0}, {"member": "tetragonal MoSi₂(112)", "note": "None up to 923 K in rev-vdW-DF2, r²SCAN+rVV10, optB88-vdW and RPBE. Up to 400 °C the film is etched as MoCl3 in only some functionals (375 to 400 °C in RPBE), so that may be their error. At 375 °C that gas's vapour pressure is about 1e-4 Pa in rev-vdW-DF2, 1e-5 Pa in r²SCAN+rVV10, 1e-5 Pa in optB88-vdW and 1e8 Pa in RPBE. In rev-vdW-DF2 at 400 °C a dose converts or removes nearly all of the main solid in the one layer within reach, so with a deeper reach it might go on."}], "agreement": {"margin": 25.0, "all methods but RPBE": {"on_each_member's_sign": {"agree": 1, "disagree": 0}, "on_each_pair's_order": {"agree": 0, "disagree": 0}}, "all methods": {"on_each_member's_sign": {"agree": 2, "disagree": 0}, "on_each_pair's_order": {"agree": 0, "disagree": 0, "too_close_to_tell": 1}}, "RPBE against optB88-vdW": {"on_each_member's_sign": {"agree": 2, "disagree": 0}, "on_each_pair's_order": {"agree": 0, "disagree": 0, "too_close_to_tell": 1}, "mean_difference": 12.5, "mean_absolute_difference_as_percent_of_the_mean_size": 3.1, "mean_absolute_difference_in_changes_between_members_as_percent_of_their_mean_size": null}}}, {"quantity": "the width of the film's window of self-limited growth up to 400 °C, in K (25 for each temperature in it)", "methods_and_checks": ["Our own mean-field simulations of thermal ALD on one face of the film, every 25 °C from 50 to 650 °C, with rate constants from plane-wave DFT: rev-vdW-DF2's structures and vibrations, and each functional's single points. Doses are 10 Pa of the precursor for 2 s and 100 Pa of each co-reactant for 10 s. optB88-vdW is close kin to rev-vdW-DF2, and RPBE has no dispersion, which can give a molecule a false barrier to landing. The model has only the film's own surface and buries free carbon only where a quantity says so, so it can miss the decomposition that ends a real window. It assumes that by-products never return, so that an uphill cycle can run, that a dose of Si or B limits itself, and that just one layer of a compound film can react in a cycle, and mixes freely. It also assumes that H and a co-reactant's own species don't crowd the precursor's, though in DFT's layers they do. Many windows rest on that, so a note gives rev-vdW-DF2's value with shared crowding where it differs. Each cycle has its own list of steps, whose choice can change a carbon-bearing precursor's growth hundreds of times, and decide whether there is any. A full layer can jam, since a step's products need their whole size in it, which can give a false lack of growth. Growth counts as the film's where it's near its composition, the precursor doesn't go on depositing with its residues, and no one foreign solid stays favoured, with over one atom a nm² of its foreign elements on the face, through all the doses (in unlimited growth, the precursor's) of the last cycle, or of most of the last ones where they swing. One usually is after some dose, so a real film may be impure. Growth doesn't count as self-limited where a longer dose of the precursor, or of a co-reactant with Al or Zn, was found to raise the deposit steeply, to several layers. All four functionals put every checked deposition from a halide, a carbonyl or RuO4 too far uphill, by about half of its enthalpy's mean size, so a lack of growth, or etching, may be false even where they agree. This model missed our pass mark against published processes (70% of each outcome right, and temperatures within 50 K, better than guessing their median and 75% in order). So did an earlier version, whose cases guided its changes. It ran at its own doses, on flat faces, and is fitted to no case, but wasn't built blind to any. Growth counted, self-limited or not, at any temperature that the paper tried, unless one foreign solid stayed favoured. The figures are rev-vdW-DF2's. Its new cases are too few for a pass. Of 6 processes that grew the metal, it grew it in 3, but all of those are just old cases with one more dose. In 6 that grew an oxide or a nitride, it grew no metal, but nothing else either. For 7 precursors, its temperatures of decomposition were a mean 219 K from the published ones (42% of the absolute temperature; +162 K with its sign), or 120 K (23%; +40 K) if their carbon can become graphite, against 85 K for guessing their median. Many of the published ones are only upper bounds, and one is disputed. On the old cases, which are no test of the changes, it grew the metal in 19 of the 24 that did (RPBE in 4, and rev-vdW-DF2 in 2 if every adsorbate crowds every other), and wrongly in 3 of the 11 that didn't. It was off by 78 K (16%; +58 K) in 18 lowest reported temperatures of growth, against 47 K for guessing, and by 267 K (50%; +255 K) in 8 of decomposition, or 126 K (24%; +37 K) with graphite, against 86 K. Temperatures outside 50 to 650 °C count as those ends, and without graphite 9 of the 15 precursors didn't decompose below 650 °C. Most of the processes that grew the metal burn the ligands of Ru, Rh or Ir, and none confirms the model's growth from a chloride, or of a silicide or an aluminide. The model also missed our pass mark on published processes for Co, Cu, Ni, Pt, W and four nitrides, with no silicide or aluminide among them. They were listed beforehand, but the model was then changed after runs on closely related cycles, and a few weren't calculated. In rev-vdW-DF2 it grew the metal in 13 of 15 that did (7 if every adsorbate crowds every other, and 4 in RPBE), though two of those were only a Cu precursor's own decomposition. The count stayed at 13 until more of nitrogen's steps were added, which made it 14, but that came after these results had been seen, so the gain is no test. It grew the metal in just 2 of 12 more that had been set aside as poorer tests. It grew a conducting nitride in 2 of 10 that did, and only from 450 °C. Of 28 that gave an oxide, another nitride or nothing, it wrongly grew the conductor in 11 (4 with that crowding), and nothing in 14. With O₂ or O₃ as the only co-reactant, all 12 processes of Co, Cu, Ni and W really gave oxides, but it gave the metal in 7. It was off by a mean 122 K (23% of the absolute temperature; +89 K with its sign) in 11 lowest reported temperatures of growth, most of all on the nitrides, against 79 K for guessing their median. In 11 temperatures of decomposition, many only bounds and none on Cu or Ni, it was off by 264 K (51%; +264 K), or 135 K (26%; +84 K) with graphite, against 66 K. Those figures count as 650 °C the 2 that didn't grow below that, and the 7 that didn't decompose (1 with graphite)."], "members": [{"member": "Mo₃Si(110)", "note": "With shared crowding, 100 K. Whether the film grows up to 400 °C in rev-vdW-DF2 is reversed if a metal atom can join or leave the film with one halogen, as at a kink. In rev-vdW-DF2 at 150 to 400 °C a dose converts or removes nearly all of the main solid in the one layer within reach, so with a deeper reach it might go on.", "rev-vdW-DF2": 0.0, "r²SCAN+rVV10": 0.0}, {"member": "Mo₅Si₃(110)", "note": "MoCl3 leaves as fast as its vapour pressure in the model allows at 350 °C in r²SCAN+rVV10; 375 °C in optB88-vdW. That rate is an upper bound, and the pressure can be several powers of ten off, so any etching, onset or end of growth there is unsure.", "rev-vdW-DF2": 0.0, "r²SCAN+rVV10": 0.0, "optB88-vdW": 0.0, "RPBE": 0.0}, {"member": "hexagonal MoSi₂(10-11)", "note": "In rev-vdW-DF2 at 250 to 400 °C a dose converts or removes nearly all of the main solid in the one layer within reach, so with a deeper reach it might go on. Near or below the simulated amounts of Cl*, DFT's layers rebuild the face or react, so their saturation is unsure, and a real face may go on reacting.", "rev-vdW-DF2": 0.0, "r²SCAN+rVV10": 0.0, "optB88-vdW": 0.0, "RPBE": 0.0}, {"member": "tetragonal MoSi₂(110)", "note": "With shared crowding, 75 K. MoCl3 leaves as fast as its vapour pressure in the model allows at 350 °C in rev-vdW-DF2; 350 to 425 °C in r²SCAN+rVV10. That rate is an upper bound, and the pressure can be several powers of ten off, so any etching, onset or end of growth there is unsure. In rev-vdW-DF2 at 250 to 400 °C a dose converts or removes nearly all of the main solid in the one layer within reach, so with a deeper reach it might go on."}, {"member": "tetragonal MoSi₂(112)", "note": "Up to 400 °C the film is etched as MoCl3 in only some functionals (375 to 400 °C in RPBE), so that may be their error. At 375 °C that gas's vapour pressure is about 1e-4 Pa in rev-vdW-DF2, 1e-5 Pa in r²SCAN+rVV10, 1e-5 Pa in optB88-vdW and 1e8 Pa in RPBE. In rev-vdW-DF2 at 400 °C a dose converts or removes nearly all of the main solid in the one layer within reach, so with a deeper reach it might go on.", "rev-vdW-DF2": 0.0, "r²SCAN+rVV10": 0.0, "optB88-vdW": 0.0, "RPBE": 0.0}]}]}